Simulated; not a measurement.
{"formula": "Ti2AuGa3", "space_group": "Imm2", "property": "Bader charges", "method": {"name": "r²SCAN, with Bader's analysis of the density", "program": "our DFT code", "known_error": "In our tests on over 100 crystals, our DFT code's and VASP's mean charges of an element differed by 0.01 e in the median, and by about 0.3 e at most, in perchlorates, where our DFT code's match a calculation with all the electrons."}, "notes": ["Sites are numbered by element in the order of the structure's list, and are given only where an element's atoms differ by 0.05 e or more.", "A Bader charge is not an oxidation state: in a salt it's usually smaller, and in an alloy it also counts how the atoms share the space.", "Our own script averages the atoms' charges, and gives any maximum of the density on a bond between two like atoms of a non-metal or metalloid to those atoms.", "Electrons between the atoms, as in an electride, count as an atom's unless the density has a maximum there.", "The values leave out spin–orbit coupling."], "structure": {"cell": {"a": 4.337, "b": 5.881, "c": 7.464}, "sites": [["Ti", "4d", 0, 0.2471, 0], ["Au", "2a", 0, 0, 0.335], ["Ga", "2a", 0, 0, 0.6702], ["Ga", "2b", 0, 0.5, 0.3319], ["Ga", "2b", 0, 0.5, 0.6653]], "relaxed_in": "r²SCAN", "starting_structure": "a guess, made by putting other elements into a known structure and scaling its cell"}, "values": {"mean_charges_e": {"Ti": 1.2, "Au": -1.43, "Ga": -0.32}, "charges_of_unlike_sites_e": {"Ga1": -0.38, "Ga2": -0.4, "Ga3": -0.19}, "mean_basin_volumes_Å3": {"Ti": 11.6, "Au": 22.6, "Ga": 16.5}}, "ground_state": {"method": "r²SCAN", "program": "our DFT code", "energy_above_hull_meV_per_atom": 56, "magnetic_order": "none"}, "notes_on_the_results": {"notes": ["The remaining notes are on the crystal's structure and ground state.", "The crystal's relaxation began in space group Cm with 6 atoms in the primitive cell, and ended within 0.03 Å of the higher symmetry of space group Imm2."]}, "run_times": {"this_property": ["Our DFT code, r²SCAN single point with Bader charges (6 atoms, 972 k-points): 52 s on 4 vCPUs (AMD EPYC)."]}}